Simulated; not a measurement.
{"series": "Pairs of Al on a site of Zr with a defect on a site of Zr in monoclinic ZrO2, at the charge -3", "what_changes": "the partner", "about": "These values are gathered from the members' own records, and the series may have further members that aren't given here. A pair of members is compared in the methods that have both. The methods disagree on it if two put it in opposite orders, each by more than any stated margin, and it's otherwise too close to tell if one is within that margin. Signs are counted likewise. A percentage is null where the mean size is within the margin. Agreement between methods doesn't show that they're right.", "quantities": [{"quantity": "the relaxation volume with the Fermi level tied to the valence band's edge, in Å³", "methods_and_checks": ["Plane-wave PAW DFT, from supercells' stresses, with each method on its own lattice. Against measurements, and as a share of their mean size, HSE06 missed the volumes of 12 dopants in Si, Ge, GaAs and diamond by 20% on average, the pressure shifts of 16 levels in Si, Ge, GaAs and InP by 19%, and the traceless dipoles of 6 defects in Si and diamond by 26%, with every clear sign right. Most of those levels' shifts are largely the band's own. No other host was checked, and so no oxide or nitride."], "members": [{"member": "Ge on a site of Zr", "HSE06": 5.6, "DD-r²SCAN": 11.0, "r²SCAN": 10.4}, {"member": "Sr on a site of Zr", "HSE06": 8.7, "DD-r²SCAN": 12.2, "r²SCAN": 12.1}], "agreement": {"margin": 0.7, "all methods": {"on_each_member's_sign": {"agree": 2, "disagree": 0}, "on_each_pair's_order": {"agree": 1, "disagree": 0}}, "DD-r²SCAN against HSE06": {"on_each_member's_sign": {"agree": 2, "disagree": 0}, "on_each_pair's_order": {"agree": 1, "disagree": 0}, "mean_difference": 4.45, "mean_absolute_difference_as_percent_of_the_mean_size": 62.2, "mean_absolute_difference_in_changes_between_members_as_percent_of_their_mean_size": 61.3}, "r²SCAN against HSE06": {"on_each_member's_sign": {"agree": 2, "disagree": 0}, "on_each_pair's_order": {"agree": 1, "disagree": 0}, "mean_difference": 4.1, "mean_absolute_difference_as_percent_of_the_mean_size": 57.3, "mean_absolute_difference_in_changes_between_members_as_percent_of_their_mean_size": 45.2}}}]}